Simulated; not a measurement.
{"material": "Pm-3m TiTc(100) on Fd-3m Y₂Ti₂O₇(100)", "family": "metals on semiconductors and insulators", "design": {"substrate": "Y2Ti2O7", "film": "TiTc", "fit": 1}, "method": "One abrupt interface between two stoichiometric slabs in vacuum, at 0 K, with the film strained to the substrate. Indices are on the axes of each space group's standard setting. Each crystal was relaxed beforehand in r²SCAN+rVV10 in VASP. The learned potential PET-MAD ranked its faces and endings, and with D3 chose the arrangement, and but for magnetic metals and some other magnets set the film's thinning and inner displacements and each slab's far face, which DFT holds as they are. r²SCAN+rVV10 in our DFT code (PAW, 480 eV, dipole correction) relaxed up to 6 Å on each side of the interface, and the same atoms of each slab alone, for up to three pairs of endings. The values are those of the pair with the highest work of separation less the cost of its two cuts, which is the potential's less what the bare slabs gain in DFT. Band edges are those of the unstrained bulk crystals in HSE06, plus any spin–orbit shift from r²SCAN in VASP, lined up by the atoms' potentials in each slab's middle, and followed to the interface along any field there.", "check_against_measurements": {"summary": "The barriers were compared with published measurements on 249 pairs, whatever face was measured and with a pair's two barriers related by its measured gap, and were 0.45 eV off for electrons and 0.53 for holes (root mean square), with the largest misses on wide gaps. Their differences between two substrates under one metal beat predicting none, though for electrons only narrowly without the gaps of over 5 eV, but those between two metals on one substrate didn't: they were 0.44 eV off against 0.38, though 70% of those measured at 0.2 eV or more had the right sign. The works were compared with those of 62 pairs, mostly from liquid drops on ceramics or glass and then raised by 28% (the median by which the solid metals' calculated surface energies exceed their liquids' measured surface tensions), and were 0.76 J/m² too high on average, most of all on nitrides, SiC and diamond, and their differences were worse than predicting none (1.04 against 0.54 J/m²). The dipole is unchecked. Where two metals' barriers were calculated to differ by 0.65 eV or more, the measured difference was typically a third of that, so a ranking of metals is the calculation's, and may not hold in real contacts. The 25 electron barriers that were calculated at 0.6 eV or less, with 1.5 eV or more for holes, were 0.5 eV too low on average. About a fifth of the library was added after this comparison: most of its magnets, ordered alloys and semimetals, every crystal of over 24 atoms, and those with Pr, Nd or a noble gas. Eleven electron barriers with those metals, seven of them Cr's, were then 0.77 eV off, or 0.43 without Cr on BN, which was 2.2 eV too low. Three more were stopped unfinished.", "properties": {"electron barrier": {"bar": "missed, with an error in a change of substrate of 0.63 eV, against a bar of 0.40 and 1.31 for predicting no change", "least_change_taken_as_resolved": "0.65 eV"}, "hole barrier": {"bar": "missed, with an error in a change of substrate of 0.80 eV, against a bar of 0.40 and 1.71 for predicting no change", "least_change_taken_as_resolved": "0.8 eV"}}, "failed": {"a barrier's change between two metals on one substrate": "an error of 0.44 eV, against a bar of 0.40 and 0.38 for predicting no change", "work of separation": "an error in a change of 1.04 J/m², against a bar of 0.45 and 0.54 for predicting no change"}}, "known_limit": "Against measurements of liquid metals on crystals with a gap, this method's works of separation did worse than predicting no change. They are those of ideal, clean faces, and can be many times the measured ones, above all on diamond, SiC and nitrides. Our DFT code often warns that a k-mesh, which is shifted off Γ, lacks the crystal's symmetry. For 107 bulk crystals with that warning, the HSE06 gaps were within 0.1 eV of VASP's. Its effect on the slabs is untested.", "warnings": ["Nothing tests how far the two crystals would react in time, or whether this interface could be grown. Other faces, endings or oxygen contents can give very different values."], "caution": "Some of these results are doubtful; see the notes after them.", "substrate": {"formula": "Y2Ti2O7", "space_group": "Fd-3m", "lattice_lengths_A": [10.079, 10.079, 10.079], "face": "(100)", "cells_in_the_ending": 1, "outer_planes_before_relaxing": "O, YTi at 1.3 Å, O at 2.1 Å, O₄ at 2.5 Å (the cut goes through a plane of O₅, and leaves it partly filled, with O)", "on_the_relaxed_bare_face": "each element's outermost atom lies at a depth of 0.0 Å for O, 1.2 Å for Y and 1.2 Å for Ti", "hse06_gap_eV": 4.5, "r2scan_rvv10_gap_without_spin_orbit_coupling_eV": 3.29, "spin_orbit_coupling_included": true, "bare_ionisation_energy_eV": 7.15, "bare_electron_affinity_eV": 2.64}, "film": {"formula": "TiTc", "space_group": "Pm-3m", "lattice_lengths_A": [3.088, 3.088, 3.088], "face": "(100)", "cells_in_the_ending": 1, "outer_planes_before_relaxing": "Tc, Ti at 1.5 Å", "on_the_relaxed_bare_face": "each element's outermost atom lies at a depth of 0.0 Å for Tc and 1.4 Å for Ti", "note": "The lattice lengths are the unstrained crystal's, and the bare levels the strained film's.", "bare_work_function_eV": 4.19}, "fit": "5 cells of TiTc(100) on 1 of Y₂Ti₂O₇(100), with [02-1] along [011], in 50.8 Å² and 128 atoms; the film is strained by +3.2% and +3.2% in the plane and −2.0% along its normal", "values": {"electron_barrier_eV": 0.81, "hole_barrier_eV": 3.69, "work_of_separation_J_per_m2": 1.97, "shortest_distance_across_A": 2.1, "interface_dipole_eV": 0.74}, "standard_errors": {}, "definitions": {"electron_barrier_eV": "The substrate's conduction edge less the Fermi level.", "hole_barrier_eV": "The Fermi level less the substrate's valence edge.", "work_of_separation_J_per_m2": "The energy to part the interface into two relaxed slabs, with the film still strained.", "shortest_distance_across_A": "The shortest distance between an atom of the substrate and one of the film.", "interface_dipole_eV": "How far joining raises the film's levels against the substrate's, from where a common vacuum level puts them."}, "search": ["the learned potential PET-MAD, with D3's dispersion, relaxed 48 placings of 4 pairs of endings, and has a work of separation of 2.05 J/m² for this one", "Y₂Ti₂O₇ ends, before relaxing and in one cell of its face, in O, YTi at 1.3 Å, O at 2.1 Å, O₄ at 2.5 Å (the cut goes through a plane of O₅, and leaves it partly filled, with O)", "TiTc ends, before relaxing and in one cell of its face, in Tc, Ti at 1.5 Å"], "other_endings": ["in the same DFT with Y₂Ti₂O₇ ending in O₂, YTi at 1.3 Å, O at 2.1 Å, O₃ at 2.5 Å (the cut goes through a plane of O₅, and leaves it partly filled, with O₂), which ranks 0.57 J/m² behind: electron barrier 0.40 eV, hole barrier 4.10 eV, dipole −0.65 eV and work of separation 1.53 J/m², with a bare ionisation energy of 8.94 eV for Y₂Ti₂O₇ and Tc–O nearest across (its joined cell's furthest atom, of Tc, moved 0.79 Å; less sure, for charge in r²SCAN's own bands)", "in the same DFT with Y₂Ti₂O₇ ending in O₂, YTi at 1.3 Å, O at 2.1 Å, O₃ at 2.5 Å (the cut goes through a plane of O₅, and leaves it partly filled, with O₂) and TiTc ending in Ti, Tc at 1.5 Å, which ranks 0.73 J/m² behind: electron barrier 0.37 eV, hole barrier 4.13 eV, dipole −1.42 eV and work of separation 1.59 J/m², with a bare ionisation energy of 8.94 eV for Y₂Ti₂O₇, a bare work function of 3.39 eV for TiTc and Ti–O nearest across (its joined cell's furthest atom, of Ti, moved 0.42 Å; less sure, for charge in r²SCAN's own bands)"], "bonding": "shortest distance across 2.10 Å (Ti–O, the film's atom first); contacts within 1.17 times their covalent radii and 0.7 Å of both atoms' shortest: Ti–O 3.9 per nm² at 2.10–2.28 Å, Tc–O 9.8 per nm² at 2.10–2.37 Å, Tc–Ti 3.9 per nm² at 2.46–2.80 Å, Tc–Y 3.9 per nm² at 2.80–2.85 Å", "structure": {"cell_A": [[7.127, 0.0, 0.0], [0.0, 7.127, 0.0], [0.0, 0.0, 46.08]], "symbols": "O Y Ti O O O O O O Y Y Ti Ti O O O O O O O Y Y Ti Ti O O O O O O O Y Y Ti Ti O O O O O O O Y Y Ti Ti O O O O O O O Y Y Ti Ti O O O O O O O Y Y Ti Ti O O O O O O O Y Y Ti Ti O O O O O O Y Ti O Ti Tc Ti Tc Ti Tc Ti Tc Ti Tc Ti Tc Ti Tc Ti Tc Ti Tc Ti Tc Ti Tc Ti Tc Ti Tc Ti Tc Ti Tc Ti Tc Ti Tc Ti Tc Ti Tc Ti Tc", "substrate_atoms": 88, "positions_from_the_learned_potential_A": [[1.93, 5.84, 6.66], [2.17, 3.99, 7.92], [1.79, 7.1, 7.92], [0.15, 0.42, 8.53], [0.3, 3.69, 8.83], [2.77, 1.56, 8.4], [4.84, 6.04, 8.97], [2.01, 5.83, 9.2], [3.58, 3.69, 9.56], [6.82, 5.61, 9.8], [7.1, 2.03, 10.2], [3.46, 1.92, 10.19], [3.73, 5.54, 10.24], [3.56, 0.15, 11.1], [7.11, 0.08, 11.35], [5.07, 2.2, 11.18], [2.23, 5.06, 11.57], [5.13, 5.12, 11.42], [2.0, 2.16, 11.22], [7.12, 3.55, 11.99], [5.39, 0.02, 12.69], [1.77, 7.1, 12.63], [1.79, 3.69, 12.67], [5.38, 3.6, 12.7], [3.56, 3.56, 13.48], [3.56, -0.0, 13.93], [5.67, 5.02, 13.93], [1.46, 2.1, 13.93], [5.67, 2.1, 13.93], [1.46, 5.02, 13.93], [7.13, -0.0, 14.39], [3.56, 1.78, 15.19], [3.56, 5.35, 15.19], [-0.0, 5.35, 15.19], [-0.0, 1.78, 15.19], [-0.0, 3.56, 16.0], [3.56, 3.56, 16.45], [1.46, 5.67, 16.45], [5.67, 1.46, 16.45], [1.46, 1.46, 16.45], [5.67, 5.67, 16.45], [3.56, -0.0, 16.9], [1.78, 3.56, 17.71], [5.35, 3.56, 17.71], [5.35, -0.0, 17.71], [1.78, -0.0, 17.71], [0.0, 0.0, 18.52], [7.13, 3.56, 18.97], [2.1, 1.46, 18.97], [5.02, 5.67, 18.97], [2.1, 5.67, 18.97], [5.02, 1.46, 18.97], [3.56, 3.56, 19.42], [0.0, 5.35, 20.23], [0.0, 1.78, 20.23], [3.56, 1.78, 20.23], [3.56, 5.35, 20.23], [3.56, -0.0, 21.04], [0.0, 0.0, 21.49], [5.02, 2.1, 21.49], [2.1, 5.02, 21.49], [5.02, 5.02, 21.49], [2.1, 2.1, 21.49], [-0.0, 3.56, 21.94], [5.3, 0.07, 22.76], [1.83, 7.12, 22.74], [1.83, 3.54, 22.69], [5.34, 3.49, 22.68], [3.55, 3.56, 23.44], [3.56, 7.1, 24.13], [5.55, 5.0, 24.11], [1.58, 1.98, 24.07], [5.81, 2.1, 23.85], [1.55, 5.05, 24.15], [7.11, 7.04, 24.28], [3.13, 1.51, 25.76], [3.53, 5.09, 25.18], [7.03, 5.29, 25.09], [0.05, 1.65, 25.1], [0.13, 3.52, 25.68], [3.7, 3.46, 26.65], [5.47, 1.37, 26.25], [1.04, 1.13, 26.66], [6.18, 5.63, 26.81], [3.59, 6.64, 26.93], [5.85, 3.35, 27.29], [5.31, 0.08, 27.58], [5.84, 1.66, 28.89], [6.6, 3.15, 39.42], [5.89, 5.28, 38.18], [6.6, 3.14, 36.53], [5.89, 5.28, 35.08], [6.6, 3.14, 33.53], [5.9, 5.28, 32.04], [6.61, 3.08, 30.41], [6.22, 5.44, 29.18], [0.9, 6.0, 39.42], [0.19, 1.01, 38.18], [0.9, 5.99, 36.53], [0.18, 1.01, 35.08], [0.89, 5.99, 33.58], [0.18, 1.02, 32.0], [0.93, 5.98, 30.67], [0.97, 0.79, 28.75], [3.75, 4.57, 39.42], [3.04, 6.71, 38.18], [3.75, 4.57, 36.53], [3.03, 6.71, 35.08], [3.75, 4.57, 33.56], [3.08, 6.7, 32.02], [3.84, 4.66, 30.59], [2.85, 6.69, 28.89], [5.18, 0.3, 39.42], [4.46, 2.43, 38.18], [5.18, 0.29, 36.53], [4.46, 2.43, 35.08], [5.17, 0.31, 33.53], [4.46, 2.46, 31.98], [5.22, 0.39, 30.44], [3.73, 2.59, 29.04], [2.33, 1.72, 39.42], [1.61, 3.86, 38.18], [2.32, 1.72, 36.53], [1.61, 3.86, 35.08], [2.32, 1.72, 33.58], [1.59, 3.87, 32.03], [2.29, 1.71, 30.7], [1.88, 4.04, 29.06]], "relaxed_positions_A": [[1.93, 5.84, 6.66], [2.17, 3.99, 7.92], [1.79, 7.1, 7.92], [0.15, 0.42, 8.53], [0.3, 3.69, 8.83], [2.77, 1.56, 8.4], [4.84, 6.04, 8.97], [2.01, 5.83, 9.2], [3.58, 3.69, 9.56], [6.82, 5.61, 9.8], [7.1, 2.03, 10.2], [3.46, 1.92, 10.19], [3.73, 5.54, 10.24], [3.56, 0.15, 11.1], [7.11, 0.08, 11.35], [5.07, 2.2, 11.18], [2.23, 5.06, 11.57], [5.13, 5.12, 11.42], [2.0, 2.16, 11.22], [7.12, 3.55, 11.99], [5.39, 0.02, 12.69], [1.77, 7.1, 12.63], [1.79, 3.69, 12.67], [5.38, 3.6, 12.7], [3.56, 3.56, 13.48], [3.56, 0.0, 13.93], [5.67, 5.02, 13.93], [1.46, 2.1, 13.93], [5.67, 2.1, 13.93], [1.46, 5.02, 13.93], [7.13, 0.0, 14.39], [3.56, 1.78, 15.19], [3.56, 5.35, 15.19], [0.0, 5.35, 15.19], [0.0, 1.78, 15.19], [0.0, 3.56, 16.0], [3.56, 3.56, 16.45], [1.46, 5.67, 16.45], [5.67, 1.46, 16.45], [1.46, 1.46, 16.45], [5.67, 5.67, 16.45], [3.56, 0.0, 16.9], [1.78, 3.56, 17.71], [5.35, 3.56, 17.71], [5.35, 0.0, 17.71], [1.78, 0.0, 17.71], [0.0, 0.0, 18.52], [7.13, 3.56, 18.97], [2.1, 1.46, 18.97], [5.02, 5.67, 18.97], [2.1, 5.67, 18.97], [5.02, 1.46, 18.97], [3.56, 3.56, 19.42], [0.0, 5.35, 20.23], [0.0, 1.78, 20.23], [3.56, 1.78, 20.23], [3.56, 5.35, 20.23], [3.56, 0.0, 21.04], [0.0, 0.0, 21.49], [5.02, 2.1, 21.49], [2.1, 5.02, 21.49], [5.02, 5.02, 21.49], [2.1, 2.1, 21.49], [0.0, 3.56, 21.94], [5.3, 0.07, 22.78], [1.83, 7.12, 22.76], [1.82, 3.54, 22.74], [5.35, 3.49, 22.71], [3.55, 3.58, 23.41], [3.56, 7.11, 24.13], [5.56, 5.01, 24.09], [1.57, 1.99, 24.06], [5.8, 2.09, 23.85], [1.55, 5.04, 24.15], [7.12, 7.03, 24.27], [3.14, 1.51, 25.78], [3.55, 5.11, 25.2], [7.02, 5.29, 25.13], [0.03, 1.62, 25.14], [0.11, 3.52, 25.66], [3.73, 3.46, 26.62], [5.48, 1.34, 26.25], [1.02, 1.13, 26.66], [6.15, 5.61, 26.79], [3.53, 6.63, 26.94], [5.84, 3.33, 27.29], [5.27, 0.07, 27.64], [5.83, 1.64, 28.89], [6.62, 3.16, 39.41], [5.91, 5.3, 38.18], [6.62, 3.16, 36.53], [5.9, 5.3, 35.08], [6.61, 3.15, 33.54], [5.91, 5.28, 32.05], [6.65, 3.11, 30.43], [6.15, 5.46, 29.16], [0.92, 6.01, 39.41], [0.21, 1.02, 38.18], [0.92, 6.01, 36.53], [0.2, 1.02, 35.08], [0.91, 6.0, 33.58], [0.18, 1.02, 32.01], [0.89, 5.98, 30.66], [0.91, 0.84, 28.78], [3.77, 4.59, 39.41], [3.06, 6.72, 38.18], [3.77, 4.58, 36.53], [3.05, 6.72, 35.08], [3.77, 4.59, 33.56], [3.08, 6.74, 32.04], [3.82, 4.71, 30.59], [2.81, 6.75, 28.91], [5.2, 0.31, 39.41], [4.48, 2.44, 38.18], [5.19, 0.3, 36.53], [4.48, 2.44, 35.08], [5.19, 0.32, 33.54], [4.48, 2.47, 32.0], [5.25, 0.4, 30.48], [3.85, 2.56, 29.11], [2.34, 1.74, 39.41], [1.63, 3.87, 38.18], [2.34, 1.73, 36.53], [1.63, 3.87, 35.08], [2.34, 1.73, 33.59], [1.62, 3.88, 32.04], [2.3, 1.75, 30.72], [1.95, 3.98, 29.08]], "largest_force_eV_per_A": 0.074}, "notes_on_the_results": {"warnings": ["Y₂Ti₂O₇'s bare levels, and so the dipole, are those of its partly filled plane, and may be far from a real surface's. So may the line-up, where the crystals hardly bond."]}, "run_times": ["structure search with the learned potential PET-MAD and D3 (128 atoms): 380 s on 16 vCPUs (Intel Xeon).", "r²SCAN+rVV10 potentials and edges of a bulk crystal in our DFT code (22 atoms): 8 s on 16 vCPUs (AMD EPYC).", "HSE06 band edges of a bulk crystal in our DFT code (22 atoms): 8 s on 60 vCPUs (AMD EPYC).", "r²SCAN+rVV10 relaxation of a slab in our DFT code, 7 runs (40 to 128 atoms): 48 to 1,099 s each on 16 vCPUs (AMD EPYC, Intel Xeon).", "r²SCAN+rVV10 single point of a slab in our DFT code, 3 runs (128 atoms): 280 to 360 s each on 60 vCPUs (Intel Xeon).", "r²SCAN+rVV10 single point of a slab in our DFT code, 4 runs (40 to 88 atoms): 96 to 229 s each on 16 vCPUs (Intel Xeon)."]}